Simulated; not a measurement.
{"material": "Fd-3m Ge(100) on P4mm PbTiO₃(100)", "family": "junctions of semiconductors and insulators", "design": {"substrate": "PbTiO3", "film": "Ge", "fit": 1}, "method": "One abrupt interface between two stoichiometric slabs in vacuum, at 0 K, with the film strained to the substrate. Indices are on the axes of each space group's standard setting. Each crystal was relaxed beforehand in r²SCAN+rVV10 in VASP. The learned potential PET-MAD ranked its faces and endings, and with D3 chose the arrangement, and but for magnetic metals and some other magnets set the film's thinning and inner displacements and each slab's far face, which DFT holds as they are. r²SCAN+rVV10 in our DFT code (PAW, 480 eV, dipole correction) relaxed up to 6 Å on each side of the interface, and the same atoms of each slab alone, for up to three pairs of endings. The values are those of the pair with the highest work of separation less the cost of its two cuts, which is the potential's less what the bare slabs gain in DFT. Band edges are those of the unstrained bulk crystals in HSE06, plus any spin–orbit shift from r²SCAN in VASP, lined up by the atoms' potentials in each slab's middle, and followed to the interface along any field there.", "check_against_measurements": {"summary": "The valence offsets were compared with published measurements on 103 pairs, whatever face was measured, and the conduction offsets on 40, many of them derived from measured gaps. They were 0.91 and 0.93 eV off (root mean square). Half of the valence offsets were within 0.38 eV, but 19 missed by over 1 eV, and the worst by 3.9 eV. Sorted afterwards, those with a face that is said to be made neutral by a partly filled plane, or with a warning of a field, did no better than predicting no change, and those with a gap of over 6 eV were about 1.2 eV off. The work and the dipole are unchecked. About a fifth of the library was added after this comparison: most of its magnets, ordered alloys and semimetals, every crystal of over 24 atoms, and those with Pr, Nd or a noble gas.", "properties": {"valence offset": {"bar": "missed, with a mean error in a change of 0.92 eV, against a bar of 0.35 and 1.76 for predicting no change", "least_change_taken_as_resolved": "0.95 eV"}, "conduction offset": {"bar": "missed, with a mean error in a change of 0.70 eV, against a bar of 0.35 and 1.42 for predicting no change", "least_change_taken_as_resolved": "0.95 eV"}}}, "known_limit": "Our DFT code often warns that a k-mesh, which is shifted off Γ, lacks the crystal's symmetry. For 107 bulk crystals with that warning, the HSE06 gaps were within 0.1 eV of VASP's. Its effect on the slabs is untested.", "warnings": ["Nothing tests how far the two crystals would react in time, or whether this interface could be grown. Other faces, endings or oxygen contents can give very different values."], "substrate": {"formula": "PbTiO3", "space_group": "P4mm", "lattice_lengths_A": [3.895, 3.895, 4.133], "face": "(100)", "cells_in_the_ending": 1, "outer_planes_before_relaxing": "TiO₂, PbO at 1.9 Å", "on_the_relaxed_bare_face": "each element's outermost atom lies at a depth of 0.0 Å for O, 0.2 Å for Ti and 1.8 Å for Pb", "hse06_gap_eV": 2.86, "r2scan_rvv10_gap_without_spin_orbit_coupling_eV": 2.0, "spin_orbit_coupling_included": true, "bare_ionisation_energy_eV": 6.12, "bare_electron_affinity_eV": 3.27}, "film": {"formula": "Ge", "space_group": "Fd-3m", "lattice_lengths_A": [5.658, 5.658, 5.658], "face": "(100)", "cells_in_the_ending": 1, "outer_planes_before_relaxing": "Ge, Ge at 1.4 Å, Ge at 2.8 Å", "note": "The lattice lengths are the unstrained crystal's, and the bare levels the strained film's.", "hse06_gap_eV": 0.67, "r2scan_rvv10_gap_without_spin_orbit_coupling_eV": 0.44, "spin_orbit_coupling_included": true, "bare_ionisation_energy_eV": 4.37, "bare_electron_affinity_eV": 3.7}, "fit": "1 cell of Ge(100) on 1 of PbTiO₃(100), with [01-1] along [010], in 16.1 Å² and 43 atoms; the film is strained by +3.3% and −2.6% in the plane and −0.3% along its normal", "values": {"valence_offset_eV": 2.38, "conduction_offset_eV": 0.19, "work_of_separation_J_per_m2": 1.5, "shortest_distance_across_A": 1.97, "interface_dipole_eV": 0.63, "alignment": "staggered (type II), with the lower conduction edge in PbTiO₃ and the higher valence edge in Ge"}, "standard_errors": {}, "definitions": {"valence_offset_eV": "The film's valence edge less the substrate's.", "conduction_offset_eV": "The film's conduction edge less the substrate's.", "work_of_separation_J_per_m2": "The energy to part the interface into two relaxed slabs, with the film still strained.", "shortest_distance_across_A": "The shortest distance between an atom of the substrate and one of the film.", "interface_dipole_eV": "How far joining raises the film's levels against the substrate's, from where a common vacuum level puts them."}, "search": ["the learned potential PET-MAD, with D3's dispersion, relaxed 32 placings of 2 pairs of endings, and has a work of separation of 1.36 J/m² for this one", "PbTiO₃ ends, before relaxing and in one cell of its face, in TiO₂, PbO at 1.9 Å", "Ge ends, before relaxing and in one cell of its face, in Ge, Ge at 1.4 Å, Ge at 2.8 Å", "the far face of Ge, away from the interface, is capped with hydrogen, which the count of atoms includes"], "other_endings": ["in the same DFT with PbTiO₃ ending in PbO, TiO₂ at 1.9 Å, which ranks 0.13 J/m² behind: valence offset +2.49 eV, conduction offset +0.30 eV, dipole +1.73 eV and work of separation 1.37 J/m², with a bare ionisation energy of 5.13 eV for PbTiO₃ and Ge–O nearest across (its joined cell's furthest atom, of Ge, moved 0.87 Å; less sure, for charge in r²SCAN's own bands)"], "bonding": "shortest distance across 1.97 Å (Ge–O, the film's atom first); contacts within 1.17 times their covalent radii and 0.7 Å of both atoms' shortest: Ge–O 6.2 per nm² at 1.97 Å, Ge–Ti 6.2 per nm² at 2.58 Å", "structure": {"cell_A": [[3.895, 0.0, 0.0], [0.0, 4.133, 0.0], [0.0, 0.0, 56.0]], "symbols": "Pb O Ti O O Pb O Ti O O Pb O Ti O O Pb O Ti O O Pb O Ti O O Ge Ge Ge Ge Ge Ge Ge Ge Ge Ge Ge Ge Ge Ge Ge Ge H H", "substrate_atoms": 25, "positions_from_the_learned_potential_A": [[0.01, 3.96, 7.31], [1.95, 2.58, 7.3], [1.95, 2.21, 9.15], [1.94, 0.44, 9.16], [3.89, 2.58, 9.18], [0.01, 4.12, 11.17], [1.94, 2.56, 11.15], [1.95, 2.23, 13.08], [1.95, 0.44, 13.08], [0.0, 2.54, 13.08], [0.0, 0.02, 15.03], [1.95, 2.54, 15.03], [1.95, 2.23, 16.98], [1.95, 0.44, 16.98], [0.0, 2.54, 16.98], [0.0, 0.02, 18.93], [1.95, 2.54, 18.93], [1.94, 2.23, 20.85], [1.95, 0.46, 20.88], [0.0, 2.56, 20.88], [3.85, 4.1, 22.84], [1.97, 2.57, 22.81], [1.84, 2.21, 24.72], [1.96, 0.37, 24.95], [0.02, 2.42, 24.7], [1.98, 2.32, 47.77], [0.03, 2.31, 46.35], [0.03, 0.25, 45.0], [1.98, 0.24, 43.53], [1.98, 2.31, 42.17], [0.03, 2.31, 40.71], [0.03, 0.24, 39.35], [1.98, 0.24, 37.89], [1.98, 2.31, 36.53], [0.03, 2.31, 35.07], [0.03, 0.24, 33.71], [1.98, 0.24, 32.25], [1.98, 2.31, 30.88], [0.03, 2.38, 29.42], [0.06, 0.32, 28.04], [2.01, 3.79, 26.75], [1.98, 1.12, 48.7], [1.98, 3.53, 48.69]], "relaxed_positions_A": [[0.01, 3.96, 7.31], [1.95, 2.58, 7.3], [1.95, 2.21, 9.15], [1.94, 0.44, 9.16], [3.89, 2.58, 9.18], [0.01, 4.12, 11.17], [1.94, 2.56, 11.15], [1.95, 2.23, 13.08], [1.95, 0.44, 13.08], [0.0, 2.54, 13.08], [0.0, 0.02, 15.03], [1.95, 2.54, 15.03], [1.95, 2.23, 16.98], [1.95, 0.44, 16.98], [0.0, 2.54, 16.98], [0.0, 0.02, 18.93], [1.95, 2.54, 18.93], [1.94, 2.22, 20.86], [1.95, 0.45, 20.87], [0.0, 2.55, 20.87], [3.85, 4.1, 22.87], [1.97, 2.55, 22.81], [1.84, 2.2, 24.72], [1.96, 0.35, 24.89], [0.01, 2.38, 24.7], [1.99, 2.37, 47.76], [0.04, 2.36, 46.35], [0.05, 0.29, 44.99], [1.99, 0.29, 43.53], [1.99, 2.36, 42.16], [0.04, 2.36, 40.7], [0.04, 0.29, 39.34], [1.99, 0.29, 37.88], [1.99, 2.36, 36.52], [0.04, 2.36, 35.06], [0.04, 0.29, 33.7], [1.99, 0.29, 32.24], [1.99, 2.36, 30.86], [0.04, 2.43, 29.4], [0.06, 0.38, 28.0], [2.01, 3.8, 26.73], [1.99, 1.16, 48.69], [1.99, 3.58, 48.68]], "largest_force_eV_per_A": 0.018}, "run_times": ["structure search with the learned potential PET-MAD and D3 (43 atoms): 106 s on 16 vCPUs (AMD EPYC).", "r²SCAN+rVV10 potentials and edges of a bulk crystal in our DFT code, 2 runs (2 to 5 atoms): 3 to 4 s each on 16 vCPUs (AMD EPYC).", "HSE06 band edges of a bulk crystal in our DFT code, 2 runs (2 to 5 atoms): 4 to 10 s each on 16 vCPUs (AMD EPYC).", "r²SCAN+rVV10 relaxation of a slab in our DFT code, 5 runs (18 to 43 atoms): 38 to 102 s each on 16 vCPUs (AMD EPYC, Intel Xeon).", "r²SCAN+rVV10 single point of a slab in our DFT code, 5 runs (18 to 43 atoms): 12 to 44 s each on 16 vCPUs (AMD EPYC)."]}